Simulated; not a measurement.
{"material": "I-42d CuGaS₂(110) on I4/mmm Rb₂CaH₄(001)", "family": "junctions of semiconductors and insulators", "design": {"substrate": "Rb2CaH4", "film": "CuGaS2", "fit": 1}, "method": "One abrupt interface between two stoichiometric slabs in vacuum, at 0 K, with the film strained to the substrate. Indices are on the axes of each space group's standard setting. Each crystal was relaxed beforehand in r²SCAN+rVV10 in VASP. The learned potential PET-MAD ranked its faces and endings, and with D3 chose the arrangement, and but for magnetic metals and some other magnets set the film's thinning and inner displacements and each slab's far face, which DFT holds as they are. r²SCAN+rVV10 in our DFT code (PAW, 480 eV, dipole correction) relaxed up to 6 Å on each side of the interface, and the same atoms of each slab alone, for up to three pairs of endings. The values are those of the pair with the highest work of separation less the cost of its two cuts, which is the potential's less what the bare slabs gain in DFT. Band edges are those of the unstrained bulk crystals in HSE06, plus any spin–orbit shift from r²SCAN in VASP, lined up by the atoms' potentials in each slab's middle, and followed to the interface along any field there.", "check_against_measurements": {"summary": "The valence offsets were compared with published measurements on 103 pairs, whatever face was measured, and the conduction offsets on 40, many of them derived from measured gaps. They were 0.91 and 0.93 eV off (root mean square). Half of the valence offsets were within 0.38 eV, but 19 missed by over 1 eV, and the worst by 3.9 eV. Sorted afterwards, those with a face that is said to be made neutral by a partly filled plane, or with a warning of a field, did no better than predicting no change, and those with a gap of over 6 eV were about 1.2 eV off. The work and the dipole are unchecked. About a fifth of the library was added after this comparison: most of its magnets, ordered alloys and semimetals, every crystal of over 24 atoms, and those with Pr, Nd or a noble gas.", "properties": {"valence offset": {"bar": "missed, with a mean error in a change of 0.92 eV, against a bar of 0.35 and 1.76 for predicting no change", "least_change_taken_as_resolved": "0.95 eV"}, "conduction offset": {"bar": "missed, with a mean error in a change of 0.70 eV, against a bar of 0.35 and 1.42 for predicting no change", "least_change_taken_as_resolved": "0.95 eV"}}}, "known_limit": "Our DFT code often warns that a k-mesh, which is shifted off Γ, lacks the crystal's symmetry. For 107 bulk crystals with that warning, the HSE06 gaps were within 0.1 eV of VASP's. Its effect on the slabs is untested.", "warnings": ["Nothing tests how far the two crystals would react in time, or whether this interface could be grown. Other faces, endings or oxygen contents can give very different values."], "caution": "Some of these results are doubtful; see the notes after them.", "substrate": {"formula": "Rb2CaH4", "space_group": "I4/mmm", "lattice_lengths_A": [4.459, 4.459, 14.713], "face": "(001)", "cells_in_the_ending": 1, "outer_planes_before_relaxing": "RbH, CaH₂ at 2.3 Å", "on_the_relaxed_bare_face": "each element's outermost atom lies at a depth of 0.0 Å for H, 0.1 Å for Rb and 2.3 Å for Ca", "hse06_gap_eV": 4.43, "r2scan_rvv10_gap_without_spin_orbit_coupling_eV": 3.72, "spin_orbit_coupling_included": true, "bare_ionisation_energy_eV": 4.64, "bare_electron_affinity_eV": 0.22}, "film": {"formula": "CuGaS2", "space_group": "I-42d", "lattice_lengths_A": [5.306, 5.306, 10.462], "face": "(110)", "cells_in_the_ending": 1, "outer_planes_before_relaxing": "CuGaS₂, CuGaS₂ at 1.9 Å", "on_the_relaxed_bare_face": "each element's outermost atom lies at a depth of 0.0 Å for S, 0.8 Å for Ga and 0.8 Å for Cu", "note": "The lattice lengths are the unstrained crystal's, and the bare levels the strained film's.", "hse06_gap_eV": 2.18, "r2scan_rvv10_gap_without_spin_orbit_coupling_eV": 1.28, "spin_orbit_coupling_included": true, "bare_ionisation_energy_eV": 6.0, "bare_electron_affinity_eV": 3.82}, "fit": "3 cells of CuGaS₂(110) on 6 of Rb₂CaH₄(001), with [1-11] along [1-10], in 119.3 Å² and 270 atoms; the film is strained by +3.5% and −2.1% in the plane and −0.4% along its normal", "values": {"valence_offset_eV": 0.2, "conduction_offset_eV": -2.05, "work_of_separation_J_per_m2": 0.46, "shortest_distance_across_A": 1.58, "interface_dipole_eV": 1.55, "alignment": "straddling (type I), with the lower conduction edge in CuGaS₂ and the higher valence edge in CuGaS₂"}, "standard_errors": {}, "definitions": {"valence_offset_eV": "The film's valence edge less the substrate's.", "conduction_offset_eV": "The film's conduction edge less the substrate's.", "work_of_separation_J_per_m2": "The energy to part the interface into two relaxed slabs, with the film still strained.", "shortest_distance_across_A": "The shortest distance between an atom of the substrate and one of the film.", "interface_dipole_eV": "How far joining raises the film's levels against the substrate's, from where a common vacuum level puts them."}, "search": ["the learned potential PET-MAD, with D3's dispersion, relaxed 32 placings, and has a work of separation of 0.53 J/m² for this one", "Rb₂CaH₄ ends, before relaxing and in one cell of its face, in RbH, CaH₂ at 2.3 Å", "CuGaS₂ ends, before relaxing and in one cell of its face, in CuGaS₂, CuGaS₂ at 1.9 Å"], "other_endings": [], "bonding": "shortest distance across 1.58 Å (Ga–H, the film's atom first); contacts within 1.17 times their covalent radii and 0.7 Å of both atoms' shortest: Ga–H 0.8 per nm² at 1.58 Å, S–Rb 6.7 per nm² at 3.33–3.78 Å, Cu–Rb 2.5 per nm² at 3.70–3.99 Å, Ga–Rb 1.7 per nm² at 3.86–3.94 Å", "structure": {"cell_A": [[4.459, 4.459, 0.0], [-13.377, 13.377, 0.0], [0.0, 0.0, 57.6]], "symbols": "H Rb Ca H H Rb H H Rb Ca H H Rb H H Rb Ca H H Rb H H Rb Ca H H Rb H H Rb Ca H H Rb H H Rb Ca H H Rb H H Rb Ca H H Rb H H Rb Ca H H Rb H H Rb Ca H H Rb H H Rb Ca H H Rb H H Rb Ca H H Rb H H Rb Ca H H Rb H H Rb Ca H H Rb H H Rb Ca H H Rb H H Rb Ca H H Rb H H Rb Ca H H Rb H H Rb Ca H H Rb H H Rb Ca H H Rb H S Cu Ga S S Cu Ga S S Cu Ga S S Cu Ga S S Cu Ga S S Cu Ga S S Cu Ga S S Cu Ga S S Cu Ga S S Cu Ga S S Cu Ga S S Cu Ga S S Cu Ga S S Cu Ga S S Cu Ga S S Cu Ga S S Cu Ga S S Cu Ga S S Cu Ga S S Cu Ga S S Cu Ga S S Cu Ga S S Cu Ga S S Cu Ga S S Cu Ga S S Cu Ga S S Cu Ga S S Cu Ga S S Cu Ga S S Cu Ga S S Cu Ga S S Cu Ga S S Cu Ga S S Cu Ga S S Cu Ga S S Cu Ga S", "substrate_atoms": 126, "positions_from_the_learned_potential_A": [[-4.46, 13.37, 7.24], [-6.69, 11.14, 7.34], [-4.46, 13.38, 9.53], [-6.69, 13.38, 9.55], [-4.46, 11.15, 9.55], [-6.69, 11.15, 11.71], [-4.46, 13.38, 11.83], [-6.69, 11.15, 14.58], [-8.92, 8.92, 14.7], [-6.69, 11.15, 16.88], [-4.46, 11.15, 16.88], [-6.69, 13.38, 16.88], [-4.46, 13.38, 19.06], [-6.69, 11.15, 19.18], [-8.92, 8.92, 21.94], [-6.69, 11.15, 22.06], [-8.92, 8.93, 24.2], [-6.67, 8.9, 24.2], [-8.88, 11.15, 24.08], [-6.7, 11.23, 26.38], [-4.57, 13.43, 26.41], [-8.92, 13.37, 7.24], [-6.69, 15.6, 7.34], [-8.92, 13.38, 9.53], [-11.15, 13.38, 9.55], [-8.91, 11.15, 9.55], [-6.69, 15.61, 11.71], [-8.92, 13.38, 11.83], [-11.15, 11.15, 14.58], [-8.92, 13.38, 14.7], [-6.69, 15.61, 16.88], [-8.92, 11.15, 16.88], [-11.15, 13.38, 16.88], [-8.92, 13.38, 19.06], [-6.69, 15.61, 19.18], [-8.92, 13.38, 21.94], [-11.15, 11.15, 22.06], [-8.92, 13.36, 24.21], [-6.7, 13.4, 24.1], [-8.95, 15.6, 24.15], [-6.74, 15.6, 26.46], [-8.88, 13.26, 26.44], [0.0, 8.91, 7.24], [-2.23, 6.68, 7.34], [-0.0, 8.92, 9.53], [-2.23, 8.92, 9.55], [0.0, 6.69, 9.55], [-2.23, 6.69, 11.71], [-0.0, 8.92, 11.83], [-2.23, 6.69, 14.58], [-4.46, 4.46, 14.7], [-2.23, 6.69, 16.88], [-0.0, 6.69, 16.88], [-2.23, 8.92, 16.88], [-0.0, 8.92, 19.06], [-2.23, 6.69, 19.18], [-4.46, 4.46, 21.94], [-2.23, 6.69, 22.06], [-4.46, 4.47, 24.1], [-2.27, 4.43, 24.38], [-4.36, 6.64, 24.3], [-2.2, 6.6, 26.92], [-4.8, 6.15, 28.2], [-4.46, 8.91, 7.24], [-2.23, 11.14, 7.34], [-4.46, 8.92, 9.53], [-6.69, 8.92, 9.55], [-4.46, 6.69, 9.55], [-2.23, 11.15, 11.71], [-4.46, 8.92, 11.83], [-6.69, 6.69, 14.58], [-4.46, 8.92, 14.7], [-2.23, 11.15, 16.88], [-4.46, 6.69, 16.88], [-6.69, 8.92, 16.88], [-4.46, 8.92, 19.06], [-2.23, 11.15, 19.18], [-4.46, 8.92, 21.94], [-6.69, 6.69, 22.06], [-4.43, 8.91, 24.32], [-2.17, 8.89, 24.2], [-4.47, 11.15, 24.14], [-2.63, 11.5, 26.95], [-4.41, 9.05, 26.51], [-8.92, 17.83, 7.24], [-11.15, 15.6, 7.34], [4.46, 4.46, 9.53], [2.23, 4.46, 9.55], [-8.91, 15.61, 9.55], [2.23, 2.23, 11.71], [4.46, 4.46, 11.83], [2.23, 2.23, 14.58], [0.0, 0.0, 14.7], [2.23, 2.23, 16.88], [-8.92, 15.61, 16.88], [2.23, 4.46, 16.88], [4.46, 4.46, 19.06], [2.23, 2.23, 19.18], [0.0, 0.0, 21.94], [2.23, 2.23, 22.06], [-8.92, 17.82, 24.21], [-11.15, 13.36, 24.14], [-0.0, 2.24, 24.17], [-11.11, 15.48, 26.45], [-8.9, 17.81, 26.43], [0.0, 4.45, 7.24], [2.23, 6.68, 7.34], [-0.0, 4.46, 9.53], [-2.23, 4.46, 9.55], [0.0, 2.23, 9.55], [2.23, 6.69, 11.71], [-0.0, 4.46, 11.83], [-2.23, 2.23, 14.58], [0.0, 4.46, 14.7], [2.23, 6.69, 16.88], [-0.0, 2.23, 16.88], [-2.23, 4.46, 16.88], [-0.0, 4.46, 19.06], [2.23, 6.69, 19.18], [0.0, 4.46, 21.94], [-2.23, 2.23, 22.06], [0.01, 4.47, 24.31], [2.22, 4.49, 24.13], [-0.03, 6.74, 24.33], [-1.93, 2.04, 26.66], [0.07, 4.46, 26.54], [-4.02, 11.66, 50.04], [-5.76, 13.01, 49.52], [-9.33, 13.7, 49.55], [-7.74, 12.47, 50.36], [-9.95, 10.31, 48.17], [-7.89, 11.4, 48.36], [-11.66, 11.87, 48.16], [-6.34, 9.55, 48.18], [-7.73, 12.49, 46.32], [-9.35, 14.12, 46.33], [-5.65, 13.41, 46.33], [-4.04, 11.74, 46.3], [-6.26, 9.53, 44.45], [-11.58, 11.9, 44.45], [-7.89, 11.17, 44.44], [-9.98, 10.25, 44.45], [-4.03, 11.74, 42.58], [-5.63, 13.39, 42.58], [-9.38, 14.15, 42.59], [-7.75, 12.5, 42.58], [-9.97, 10.27, 40.72], [-7.86, 11.16, 40.71], [-11.61, 11.92, 40.7], [-6.26, 9.51, 40.71], [-7.75, 12.48, 38.84], [-9.35, 14.13, 38.84], [-5.66, 13.4, 38.86], [-4.03, 11.75, 38.84], [-6.26, 9.53, 36.98], [-11.58, 11.9, 36.98], [-7.89, 11.17, 36.97], [-9.98, 10.25, 36.98], [-4.03, 11.74, 35.11], [-5.63, 13.39, 35.1], [-9.38, 14.15, 35.12], [-7.75, 12.5, 35.1], [-9.98, 10.25, 33.26], [-7.86, 11.11, 33.24], [-11.59, 11.92, 33.25], [-6.24, 9.5, 33.22], [-7.87, 12.55, 31.41], [-9.42, 14.39, 31.24], [-5.73, 13.32, 31.45], [-4.01, 11.77, 31.39], [-6.32, 9.54, 29.26], [-7.26, 15.96, 30.09], [-7.92, 10.73, 30.12], [-10.02, 10.14, 29.57], [-1.05, 5.71, 50.04], [-2.79, 7.06, 49.52], [-6.36, 7.76, 49.55], [-4.77, 6.52, 50.36], [-2.52, 8.82, 48.17], [-4.92, 5.46, 48.36], [-4.23, 10.39, 48.16], [-3.36, 3.61, 48.18], [-4.76, 6.54, 46.32], [-6.38, 8.17, 46.33], [-2.67, 7.47, 46.33], [-1.06, 5.8, 46.3], [-3.29, 3.58, 44.45], [-4.14, 10.42, 44.45], [-4.92, 5.23, 44.44], [-2.54, 8.76, 44.45], [-1.06, 5.79, 42.58], [-2.66, 7.44, 42.58], [-6.4, 8.2, 42.59], [-4.77, 6.55, 42.58], [-2.54, 8.78, 40.72], [-4.89, 5.21, 40.71], [-4.18, 10.43, 40.7], [-3.29, 3.56, 40.71], [-4.77, 6.54, 38.84], [-6.37, 8.19, 38.84], [-2.69, 7.46, 38.86], [-1.06, 5.81, 38.84], [-3.29, 3.58, 36.98], [-4.14, 10.42, 36.98], [-4.92, 5.23, 36.97], [-2.54, 8.76, 36.98], [-1.06, 5.79, 35.11], [-2.66, 7.44, 35.1], [-6.4, 8.2, 35.12], [-4.77, 6.55, 35.1], [-2.53, 8.77, 33.25], [-4.88, 5.22, 33.24], [-4.14, 10.42, 33.25], [-3.29, 3.57, 33.23], [-4.79, 6.55, 31.36], [-6.33, 8.31, 31.22], [-2.71, 7.46, 31.36], [-1.03, 5.85, 31.36], [-3.36, 3.54, 29.22], [-4.3, 10.02, 30.02], [-4.86, 5.22, 29.47], [-2.54, 8.74, 29.49], [-11.45, 13.14, 50.04], [0.19, 1.12, 49.52], [1.08, 6.27, 49.55], [2.67, 5.04, 50.36], [0.46, 2.88, 48.17], [2.51, 3.97, 48.36], [-1.25, 4.44, 48.16], [-9.31, 15.5, 48.18], [2.67, 5.06, 46.32], [1.05, 6.69, 46.33], [0.3, 1.52, 46.33], [-11.47, 13.23, 46.3], [-9.23, 15.47, 44.45], [-1.17, 4.47, 44.45], [2.51, 3.74, 44.44], [0.43, 2.82, 44.45], [-11.46, 13.22, 42.58], [0.32, 1.5, 42.58], [1.03, 6.72, 42.59], [2.66, 5.07, 42.58], [0.43, 2.84, 40.72], [2.54, 3.73, 40.71], [-1.2, 4.49, 40.7], [-9.23, 15.45, 40.71], [2.66, 5.05, 38.84], [1.06, 6.7, 38.84], [0.28, 1.51, 38.86], [-11.46, 13.24, 38.84], [-9.23, 15.47, 36.98], [-1.17, 4.47, 36.98], [2.51, 3.74, 36.97], [0.43, 2.82, 36.98], [-11.46, 13.22, 35.11], [0.32, 1.5, 35.1], [1.03, 6.72, 35.12], [2.66, 5.07, 35.1], [0.42, 2.84, 33.26], [2.53, 3.71, 33.23], [-1.21, 4.51, 33.22], [-9.22, 15.47, 33.24], [2.57, 5.13, 31.4], [1.03, 6.93, 31.22], [0.22, 1.48, 31.43], [-11.45, 13.28, 31.41], [-9.25, 15.46, 29.24], [-1.35, 4.1, 29.99], [2.55, 3.32, 30.1], [0.44, 2.75, 29.54]], "relaxed_positions_A": [[-4.46, 13.37, 7.24], [-6.69, 11.14, 7.34], [-4.46, 13.38, 9.53], [-6.69, 13.38, 9.55], [-4.46, 11.15, 9.55], [-6.69, 11.15, 11.71], [-4.46, 13.38, 11.83], [-6.69, 11.15, 14.58], [-8.92, 8.92, 14.7], [-6.69, 11.15, 16.88], [-4.46, 11.15, 16.88], [-6.69, 13.38, 16.88], [-4.46, 13.38, 19.06], [-6.69, 11.15, 19.18], [-8.92, 8.92, 21.94], [-6.69, 11.15, 22.06], [-8.93, 8.94, 24.19], [-6.67, 8.89, 24.23], [-8.89, 11.14, 24.11], [-6.69, 11.21, 26.35], [-4.55, 13.44, 26.41], [-8.92, 13.37, 7.24], [-6.69, 15.6, 7.34], [-8.92, 13.38, 9.53], [-11.15, 13.38, 9.55], [-8.91, 11.15, 9.55], [-6.69, 15.61, 11.71], [-8.92, 13.38, 11.83], [-11.15, 11.15, 14.58], [-8.92, 13.38, 14.7], [-6.69, 15.61, 16.88], [-8.92, 11.15, 16.88], [-11.15, 13.38, 16.88], [-8.92, 13.38, 19.06], [-6.69, 15.61, 19.18], [-8.92, 13.38, 21.94], [-11.15, 11.15, 22.06], [-8.92, 13.35, 24.21], [-6.7, 13.38, 24.15], [-8.95, 15.59, 24.2], [-6.74, 15.56, 26.45], [-8.9, 13.24, 26.47], [0.0, 8.91, 7.24], [-2.23, 6.68, 7.34], [-0.0, 8.92, 9.53], [-2.23, 8.92, 9.55], [0.0, 6.69, 9.55], [-2.23, 6.69, 11.71], [0.0, 8.92, 11.83], [-2.23, 6.69, 14.58], [-4.46, 4.46, 14.7], [-2.23, 6.69, 16.88], [0.0, 6.69, 16.88], [-2.23, 8.92, 16.88], [0.0, 8.92, 19.06], [-2.23, 6.69, 19.18], [-4.46, 4.46, 21.94], [-2.23, 6.69, 22.06], [-4.46, 4.46, 24.13], [-2.27, 4.46, 24.43], [-4.4, 6.64, 24.39], [-2.21, 6.64, 26.79], [-4.81, 6.19, 28.21], [-4.46, 8.91, 7.24], [-2.23, 11.14, 7.34], [-4.46, 8.92, 9.53], [-6.69, 8.92, 9.55], [-4.46, 6.69, 9.55], [-2.23, 11.15, 11.71], [-4.46, 8.92, 11.83], [-6.69, 6.69, 14.58], [-4.46, 8.92, 14.7], [-2.23, 11.15, 16.88], [-4.46, 6.69, 16.88], [-6.69, 8.92, 16.88], [-4.46, 8.92, 19.06], [-2.23, 11.15, 19.18], [-4.46, 8.92, 21.94], [-6.69, 6.69, 22.06], [-4.44, 8.91, 24.3], [-2.17, 8.88, 24.33], [-4.44, 11.15, 24.19], [-2.55, 11.49, 26.73], [-4.42, 9.03, 26.5], [-8.92, 17.83, 7.24], [-11.15, 15.6, 7.34], [4.46, 4.46, 9.53], [2.23, 4.46, 9.55], [-8.91, 15.61, 9.55], [2.23, 2.23, 11.71], [4.46, 4.46, 11.83], [2.23, 2.23, 14.58], [0.0, 0.0, 14.7], [2.23, 2.23, 16.88], [-8.92, 15.61, 16.88], [2.23, 4.46, 16.88], [4.46, 4.46, 19.06], [2.23, 2.23, 19.18], [0.0, 0.0, 21.94], [2.23, 2.23, 22.06], [-8.92, 17.81, 24.22], [-11.16, 13.37, 24.19], [-0.02, 2.23, 24.23], [-11.12, 15.45, 26.44], [-8.91, 17.8, 26.46], [0.0, 4.45, 7.24], [2.23, 6.68, 7.34], [-0.0, 4.46, 9.53], [-2.23, 4.46, 9.55], [0.0, 2.23, 9.55], [2.23, 6.69, 11.71], [0.0, 4.46, 11.83], [-2.23, 2.23, 14.58], [0.0, 4.46, 14.7], [2.23, 6.69, 16.88], [0.0, 2.23, 16.88], [-2.23, 4.46, 16.88], [0.0, 4.46, 19.06], [2.23, 6.69, 19.18], [0.0, 4.46, 21.94], [-2.23, 2.23, 22.06], [0.0, 4.47, 24.32], [2.22, 4.49, 24.19], [-0.03, 6.74, 24.4], [-1.96, 2.02, 26.65], [0.05, 4.48, 26.57], [-4.02, 11.66, 50.05], [-5.76, 13.01, 49.54], [-9.33, 13.71, 49.57], [-7.74, 12.47, 50.38], [-9.95, 10.31, 48.18], [-7.89, 11.41, 48.37], [-11.66, 11.88, 48.18], [-6.33, 9.56, 48.2], [-7.73, 12.49, 46.34], [-9.35, 14.12, 46.34], [-5.64, 13.41, 46.34], [-4.03, 11.75, 46.32], [-6.26, 9.53, 44.47], [-11.57, 11.91, 44.47], [-7.89, 11.18, 44.45], [-9.97, 10.25, 44.46], [-4.03, 11.74, 42.6], [-5.63, 13.39, 42.59], [-9.37, 14.15, 42.61], [-7.74, 12.5, 42.59], [-9.97, 10.27, 40.74], [-7.86, 11.16, 40.73], [-11.6, 11.92, 40.72], [-6.26, 9.51, 40.73], [-7.74, 12.49, 38.86], [-9.34, 14.13, 38.86], [-5.66, 13.41, 38.87], [-4.03, 11.76, 38.86], [-6.26, 9.53, 37.0], [-11.57, 11.91, 37.0], [-7.89, 11.18, 36.98], [-9.97, 10.25, 36.99], [-4.03, 11.74, 35.13], [-5.63, 13.39, 35.12], [-9.37, 14.15, 35.14], [-7.74, 12.5, 35.12], [-9.98, 10.25, 33.28], [-7.87, 11.14, 33.27], [-11.59, 11.92, 33.27], [-6.24, 9.51, 33.24], [-7.84, 12.53, 31.42], [-9.38, 14.31, 31.24], [-5.71, 13.33, 31.45], [-4.0, 11.77, 31.4], [-6.32, 9.5, 29.25], [-7.3, 15.99, 30.09], [-7.91, 10.74, 30.06], [-10.03, 10.17, 29.58], [-1.05, 5.72, 50.05], [-2.78, 7.06, 49.54], [-6.35, 7.76, 49.57], [-4.76, 6.53, 50.38], [-2.51, 8.83, 48.18], [-4.91, 5.46, 48.37], [-4.22, 10.39, 48.18], [-3.36, 3.61, 48.2], [-4.76, 6.55, 46.34], [-6.37, 8.18, 46.34], [-2.67, 7.47, 46.34], [-1.06, 5.8, 46.32], [-3.28, 3.59, 44.47], [-4.14, 10.42, 44.47], [-4.92, 5.23, 44.45], [-2.54, 8.77, 44.46], [-1.05, 5.8, 42.6], [-2.65, 7.45, 42.59], [-6.4, 8.21, 42.61], [-4.77, 6.56, 42.59], [-2.54, 8.79, 40.74], [-4.88, 5.22, 40.73], [-4.17, 10.43, 40.72], [-3.28, 3.57, 40.73], [-4.77, 6.54, 38.86], [-6.37, 8.19, 38.86], [-2.69, 7.46, 38.87], [-1.05, 5.81, 38.86], [-3.28, 3.59, 37.0], [-4.14, 10.42, 37.0], [-4.92, 5.23, 36.98], [-2.54, 8.77, 36.99], [-1.05, 5.8, 35.13], [-2.65, 7.45, 35.12], [-6.4, 8.21, 35.14], [-4.77, 6.56, 35.12], [-2.53, 8.78, 33.26], [-4.87, 5.23, 33.24], [-4.14, 10.41, 33.26], [-3.28, 3.57, 33.24], [-4.79, 6.56, 31.38], [-6.33, 8.31, 31.23], [-2.71, 7.49, 31.36], [-1.03, 5.86, 31.37], [-3.37, 3.57, 29.24], [-4.32, 10.04, 30.0], [-4.87, 5.25, 29.47], [-2.54, 8.76, 29.48], [-11.45, 13.15, 50.05], [0.19, 1.12, 49.54], [1.08, 6.28, 49.57], [2.67, 5.04, 50.38], [0.46, 2.88, 48.18], [2.52, 3.97, 48.37], [-1.25, 4.45, 48.18], [-9.3, 15.5, 48.2], [2.67, 5.06, 46.34], [1.06, 6.69, 46.34], [0.3, 1.52, 46.34], [-11.46, 13.23, 46.32], [-9.23, 15.48, 44.47], [-1.17, 4.47, 44.47], [2.52, 3.75, 44.45], [0.43, 2.82, 44.46], [-11.46, 13.23, 42.6], [0.32, 1.5, 42.59], [1.03, 6.72, 42.61], [2.66, 5.07, 42.59], [0.43, 2.84, 40.74], [2.55, 3.73, 40.73], [-1.2, 4.49, 40.72], [-9.23, 15.46, 40.73], [2.66, 5.05, 38.86], [1.06, 6.7, 38.86], [0.29, 1.52, 38.87], [-11.46, 13.24, 38.86], [-9.23, 15.48, 37.0], [-1.17, 4.47, 37.0], [2.52, 3.75, 36.98], [0.43, 2.82, 36.99], [-11.46, 13.23, 35.13], [0.32, 1.5, 35.12], [1.03, 6.72, 35.14], [2.66, 5.07, 35.12], [0.41, 2.84, 33.27], [2.52, 3.73, 33.25], [-1.21, 4.52, 33.23], [-9.23, 15.47, 33.25], [2.58, 5.13, 31.41], [1.03, 6.92, 31.21], [0.24, 1.5, 31.42], [-11.45, 13.28, 31.43], [-9.26, 15.44, 29.26], [-1.36, 4.12, 29.98], [2.55, 3.35, 30.07], [0.43, 2.78, 29.54]], "largest_force_eV_per_A": 0.047}, "notes_on_the_results": {"warnings": ["The joined cell has rearranged, moving an atom of H in Rb₂CaH₄ by 2.4 Å, and another search could end elsewhere.", "The crystals have begun to react or mix, and the values include that. These atoms have lost at least half of their shortest bonds to their own crystal, and are bonded to the other: 1 H of Rb₂CaH₄ (from Ca to Ga)."]}, "run_times": ["structure search with the learned potential PET-MAD and D3 (270 atoms): 448 s on 16 vCPUs (AMD EPYC).", "r²SCAN+rVV10 potentials and edges of a bulk crystal in our DFT code, 2 runs (7 to 8 atoms): 7 to 9 s each on 16 vCPUs (AMD EPYC).", "HSE06 band edges of a bulk crystal in our DFT code, 2 runs (7 to 8 atoms): 9 to 11 s each on 16 vCPUs (AMD EPYC, Intel Xeon).", "r²SCAN+rVV10 relaxation of a slab in our DFT code (270 atoms): 1,006 s on 60 vCPUs (AMD EPYC).", "r²SCAN+rVV10 single point of a slab in our DFT code (270 atoms): 374 s on 60 vCPUs (AMD EPYC).", "r²SCAN+rVV10 relaxation of a slab in our DFT code, 2 runs (126 to 144 atoms): 69 to 253 s each on 16 vCPUs (AMD EPYC).", "r²SCAN+rVV10 single point of a slab in our DFT code, 2 runs (126 to 144 atoms): 124 to 185 s each on 16 vCPUs (AMD EPYC)."]}